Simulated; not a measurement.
{"material": "P6₃/mmc Zn(0001) on P-4m2 Si₃Ge(210) [diamond structure (310)]", "family": "metals on semiconductors and insulators", "design": {"substrate": "Si3Ge", "film": "Zn", "fit": 1}, "method": "One abrupt interface between two stoichiometric slabs in vacuum, at 0 K, with the film strained to the substrate. Indices are on the axes of each space group's standard setting. Each crystal was relaxed beforehand in r²SCAN+rVV10 in VASP. The learned potential PET-MAD ranked its faces and endings, and with D3 chose the arrangement, and but for magnetic metals and some other magnets set the film's thinning and inner displacements and each slab's far face, which DFT holds as they are. r²SCAN+rVV10 in our DFT code (PAW, 480 eV, dipole correction) relaxed up to 6 Å on each side of the interface, and the same atoms of each slab alone, for up to three pairs of endings. The values are those of the pair with the highest work of separation less the cost of its two cuts, which is the potential's less what the bare slabs gain in DFT. Band edges are those of the unstrained bulk crystals in HSE06, plus any spin–orbit shift from r²SCAN in VASP, lined up by the atoms' potentials in each slab's middle, and followed to the interface along any field there.", "check_against_measurements": {"summary": "The barriers were compared with published measurements on 249 pairs, whatever face was measured and with a pair's two barriers related by its measured gap, and were 0.45 eV off for electrons and 0.53 for holes (root mean square), with the largest misses on wide gaps. Their differences between two substrates under one metal beat predicting none, though for electrons only narrowly without the gaps of over 5 eV, but those between two metals on one substrate didn't: they were 0.44 eV off against 0.38, though 70% of those measured at 0.2 eV or more had the right sign. The works were compared with those of 62 pairs, mostly from liquid drops on ceramics or glass and then raised by 28% (the median by which the solid metals' calculated surface energies exceed their liquids' measured surface tensions), and were 0.76 J/m² too high on average, most of all on nitrides, SiC and diamond, and their differences were worse than predicting none (1.04 against 0.54 J/m²). The dipole is unchecked. Where two metals' barriers were calculated to differ by 0.65 eV or more, the measured difference was typically a third of that, so a ranking of metals is the calculation's, and may not hold in real contacts. The 25 electron barriers that were calculated at 0.6 eV or less, with 1.5 eV or more for holes, were 0.5 eV too low on average. About a fifth of the library was added after this comparison: most of its magnets, ordered alloys and semimetals, every crystal of over 24 atoms, and those with Pr, Nd or a noble gas. Eleven electron barriers with those metals, seven of them Cr's, were then 0.77 eV off, or 0.43 without Cr on BN, which was 2.2 eV too low. Three more were stopped unfinished.", "properties": {"electron barrier": {"bar": "missed, with an error in a change of substrate of 0.63 eV, against a bar of 0.40 and 1.31 for predicting no change", "least_change_taken_as_resolved": "0.65 eV"}, "hole barrier": {"bar": "missed, with an error in a change of substrate of 0.80 eV, against a bar of 0.40 and 1.71 for predicting no change", "least_change_taken_as_resolved": "0.8 eV"}}, "failed": {"a barrier's change between two metals on one substrate": "an error of 0.44 eV, against a bar of 0.40 and 0.38 for predicting no change", "work of separation": "an error in a change of 1.04 J/m², against a bar of 0.45 and 0.54 for predicting no change"}}, "warnings": ["Under this face, Si₃Ge's ordered cell has planes with unlike shares of Si and Ge, where a random alloy's are alike. So its bare levels and the values belong to this ordering and ending, and needn't be the alloy's.", "Si₃Ge is a small ordered cell, which stands for a crystal whose mixed atoms are usually disordered. Its gap and band edges may differ from a random one's by a few tenths of an eV.", "Nothing tests how far the two crystals would react in time, or whether this interface could be grown. Other faces, endings or oxygen contents can give very different values."], "caution": "Some of these results are doubtful; see the notes after them.", "substrate": {"formula": "Si3Ge", "space_group": "P-4m2", "lattice_lengths_A": [3.868, 3.868, 5.496], "face": "(210)", "cells_in_the_ending": 1, "outer_planes_before_relaxing": "Si, SiGe at 0.9 Å, Si₂ at 1.7 Å, SiGe at 2.6 Å (the cut goes through a plane of Si₂, and leaves it partly filled, with Si)", "on_the_relaxed_bare_face": "each element's outermost atom lies at a depth of 0.0 Å for Ge and 0.2 Å for Si", "hse06_gap_eV": 0.82, "r2scan_rvv10_gap_without_spin_orbit_coupling_eV": 0.47, "spin_orbit_coupling_included": true, "bare_ionisation_energy_eV": 5.24, "bare_electron_affinity_eV": 4.42}, "film": {"formula": "Zn", "space_group": "P6_3/mmc", "lattice_lengths_A": [2.628, 2.628, 4.727], "face": "(0001)", "cells_in_the_ending": 1, "outer_planes_before_relaxing": "Zn, Zn at 2.4 Å", "note": "The lattice lengths are the unstrained crystal's, and the bare levels the strained film's.", "bare_work_function_eV": 4.04}, "fit": "8 cells of Zn(0001) on 1 of Si₃Ge(210), with [11-20] along [001], in 47.5 Å² and 98 atoms; the film is strained by +4.6% and −5.0% in the plane and +0.5% along its normal", "values": {"electron_barrier_eV": 0.53, "hole_barrier_eV": 0.29, "work_of_separation_J_per_m2": 1.36, "shortest_distance_across_A": 2.42, "interface_dipole_eV": -0.91}, "standard_errors": {}, "definitions": {"electron_barrier_eV": "The substrate's conduction edge less the Fermi level.", "hole_barrier_eV": "The Fermi level less the substrate's valence edge.", "work_of_separation_J_per_m2": "The energy to part the interface into two relaxed slabs, with the film still strained.", "shortest_distance_across_A": "The shortest distance between an atom of the substrate and one of the film.", "interface_dipole_eV": "How far joining raises the film's levels against the substrate's, from where a common vacuum level puts them."}, "search": ["the learned potential PET-MAD, with D3's dispersion, relaxed 32 placings, and has a work of separation of 1.60 J/m² for this one", "Si₃Ge ends, before relaxing and in one cell of its face, in Si, SiGe at 0.9 Å, Si₂ at 1.7 Å, SiGe at 2.6 Å (the cut goes through a plane of Si₂, and leaves it partly filled, with Si)", "Zn ends, before relaxing and in one cell of its face, in Zn, Zn at 2.4 Å", "Si₃Ge's indices are on its ordered cell's axes, and its (210) is the (310) face of its parent diamond structure", "the far face of Si₃Ge, away from the interface, is capped with hydrogen, which the count of atoms includes"], "other_endings": [], "bonding": "shortest distance across 2.42 Å (Zn–Si, the film's atom first); contacts within 1.17 times their covalent radii and 0.7 Å of both atoms' shortest: Zn–Si 10.5 per nm² at 2.42–2.68 Å, Zn–Ge 2.1 per nm² at 2.60 Å", "structure": {"cell_A": [[5.496, 0.0, 0.0], [0.0, 8.649, 0.0], [0.0, 0.0, 48.0]], "symbols": "Si Ge Si Si Si Ge Si Si Si Ge Si Si Si Ge Si Si Si Ge Si Si Si Ge Si Si Si Ge Si Si Si Ge Si Si Si Ge Si Si Si Ge Si Si Si Ge Si Si Si Ge Si Si Si Ge Si Si H H H H H H Zn Zn Zn Zn Zn Zn Zn Zn Zn Zn Zn Zn Zn Zn Zn Zn Zn Zn Zn Zn Zn Zn Zn Zn Zn Zn Zn Zn Zn Zn Zn Zn Zn Zn Zn Zn Zn Zn Zn Zn", "substrate_atoms": 58, "positions_from_the_learned_potential_A": [[2.99, 4.6, 7.87], [0.11, 1.83, 8.72], [1.39, 6.06, 8.76], [2.69, 7.75, 9.69], [4.09, 3.45, 9.6], [5.5, 5.16, 10.48], [1.4, 0.88, 10.48], [2.75, 2.6, 11.34], [4.1, 6.9, 11.36], [5.49, 0.0, 12.21], [1.41, 4.33, 12.21], [2.75, 6.05, 13.08], [4.08, 1.73, 13.07], [0.0, 3.46, 13.94], [1.4, 7.78, 13.94], [2.75, 0.86, 14.8], [4.09, 5.19, 14.8], [0.0, 6.92, 15.67], [1.4, 2.59, 15.67], [2.75, 4.32, 16.53], [4.09, 0.0, 16.53], [0.0, 1.73, 17.4], [1.4, 6.05, 17.4], [2.75, 7.78, 18.26], [4.09, 3.46, 18.26], [0.0, 5.19, 19.13], [1.4, 0.86, 19.13], [2.75, 2.59, 19.99], [4.09, 6.92, 19.99], [0.0, 0.0, 20.86], [1.4, 4.32, 20.86], [2.75, 6.05, 21.72], [4.09, 1.73, 21.72], [0.0, 3.46, 22.59], [1.4, 7.78, 22.59], [2.75, 0.86, 23.45], [4.09, 5.19, 23.45], [0.0, 6.92, 24.32], [1.4, 2.59, 24.32], [2.71, 4.35, 25.15], [4.11, 0.01, 25.17], [0.01, 1.75, 26.09], [1.37, 6.04, 26.11], [2.8, 7.74, 26.88], [4.05, 3.53, 26.87], [5.41, 5.22, 27.87], [1.54, 0.83, 27.74], [2.75, 2.62, 28.59], [4.04, 7.0, 28.72], [0.13, 8.65, 29.47], [0.94, 3.81, 29.56], [4.65, 2.18, 29.96], [4.03, 5.46, 7.23], [2.48, 3.71, 6.8], [4.93, 0.76, 7.88], [1.05, 2.55, 7.77], [0.54, 6.64, 7.69], [3.54, 8.23, 8.57], [0.35, 2.8, 41.2], [4.49, 2.15, 38.81], [0.37, 2.83, 36.52], [4.49, 2.15, 34.27], [0.43, 2.77, 32.09], [4.47, 0.64, 41.2], [3.11, 8.63, 38.81], [4.49, 0.66, 36.52], [3.11, 8.61, 34.32], [4.36, 0.52, 32.0], [3.1, 2.8, 41.2], [1.74, 2.15, 38.81], [3.12, 2.83, 36.52], [1.76, 2.14, 34.26], [3.09, 2.8, 31.93], [1.73, 0.64, 41.2], [0.36, 8.63, 38.81], [1.74, 0.66, 36.52], [0.42, 8.57, 34.11], [1.8, 0.51, 31.86], [0.35, 7.13, 41.2], [4.49, 6.47, 38.81], [0.37, 7.15, 36.52], [4.49, 6.49, 34.3], [0.3, 7.1, 31.55], [4.47, 4.97, 41.2], [3.11, 4.31, 38.81], [4.49, 4.99, 36.52], [3.08, 4.35, 34.24], [4.35, 5.07, 32.0], [3.1, 7.13, 41.2], [1.74, 6.47, 38.81], [3.12, 7.15, 36.52], [1.91, 6.52, 33.55], [3.02, 7.05, 30.89], [1.73, 4.97, 41.2], [0.36, 4.31, 38.81], [1.74, 4.99, 36.52], [0.42, 4.4, 34.15], [1.69, 4.97, 31.53]], "relaxed_positions_A": [[2.99, 4.6, 7.87], [0.11, 1.83, 8.72], [1.39, 6.06, 8.76], [2.69, 7.75, 9.69], [4.09, 3.45, 9.6], [5.5, 5.16, 10.48], [1.4, 0.88, 10.48], [2.75, 2.6, 11.34], [4.1, 6.9, 11.36], [5.49, 0.0, 12.21], [1.41, 4.33, 12.21], [2.75, 6.05, 13.08], [4.08, 1.73, 13.07], [0.0, 3.46, 13.94], [1.4, 7.78, 13.94], [2.75, 0.86, 14.8], [4.09, 5.19, 14.8], [0.0, 6.92, 15.67], [1.4, 2.59, 15.67], [2.75, 4.32, 16.53], [4.09, 0.0, 16.53], [0.0, 1.73, 17.4], [1.4, 6.05, 17.4], [2.75, 7.78, 18.26], [4.09, 3.46, 18.26], [0.0, 5.19, 19.13], [1.4, 0.86, 19.13], [2.75, 2.59, 19.99], [4.09, 6.92, 19.99], [0.0, 0.0, 20.86], [1.4, 4.32, 20.86], [2.75, 6.05, 21.72], [4.09, 1.73, 21.72], [0.0, 3.46, 22.59], [1.4, 7.78, 22.59], [2.75, 0.86, 23.45], [4.09, 5.19, 23.45], [0.0, 6.92, 24.32], [1.4, 2.59, 24.32], [2.71, 4.34, 25.15], [4.13, 0.02, 25.17], [0.01, 1.76, 26.09], [1.37, 6.04, 26.08], [2.79, 7.74, 26.85], [4.06, 3.53, 26.87], [5.42, 5.24, 27.85], [1.53, 0.82, 27.73], [2.75, 2.63, 28.59], [4.0, 6.98, 28.71], [0.08, 8.65, 29.44], [0.93, 3.83, 29.54], [4.66, 2.2, 29.96], [4.03, 5.46, 7.23], [2.48, 3.71, 6.8], [4.93, 0.76, 7.88], [1.05, 2.55, 7.77], [0.54, 6.64, 7.69], [3.54, 8.23, 8.57], [0.36, 2.83, 41.32], [4.5, 2.18, 38.93], [0.38, 2.86, 36.64], [4.51, 2.16, 34.37], [0.44, 2.73, 32.12], [4.49, 0.67, 41.32], [3.12, 8.66, 38.93], [4.5, 0.69, 36.64], [3.12, 8.62, 34.4], [4.4, 0.48, 32.0], [3.11, 2.83, 41.32], [1.75, 2.18, 38.93], [3.13, 2.86, 36.64], [1.78, 2.16, 34.36], [3.11, 2.8, 31.95], [1.74, 0.67, 41.32], [0.37, 8.66, 38.93], [1.76, 0.69, 36.64], [0.43, 8.6, 34.2], [1.83, 0.52, 31.91], [0.36, 7.16, 41.32], [4.5, 6.5, 38.93], [0.38, 7.18, 36.64], [4.52, 6.51, 34.36], [0.35, 7.09, 31.51], [4.49, 5.0, 41.32], [3.12, 4.34, 38.93], [4.5, 5.02, 36.64], [3.1, 4.36, 34.3], [4.39, 5.07, 32.05], [3.11, 7.16, 41.32], [1.75, 6.5, 38.93], [3.13, 7.18, 36.64], [1.88, 6.53, 33.62], [3.06, 7.04, 30.94], [1.74, 5.0, 41.32], [0.37, 4.34, 38.93], [1.76, 5.02, 36.64], [0.42, 4.39, 34.22], [1.7, 4.96, 31.55]], "largest_force_eV_per_A": 0.021}, "notes_on_the_results": {"known_limit": "Against measurements of liquid metals on crystals with a gap, this method's works of separation did worse than predicting no change. They are those of ideal, clean faces, and can be many times the measured ones, above all on diamond, SiC and nitrides. ", "warnings": ["Si₃Ge's bare levels, and so the dipole, are those of its partly filled plane, and may be far from a real surface's. So may the line-up, where the crystals hardly bond.", "Alone, the slab of Si₃Ge has rearranged, moving an atom of Si by 1.2 Å, much as in the joined cell. Its bare levels are that slab's, and the work is measured against it."]}, "run_times": ["structure search with the learned potential PET-MAD and D3 (98 atoms): 221 s on 16 vCPUs (AMD EPYC).", "r²SCAN+rVV10 potentials and edges of a bulk crystal in our DFT code (4 atoms): 4 s on 16 vCPUs (AMD EPYC).", "HSE06 band edges of a bulk crystal in our DFT code (4 atoms): 7 s on 16 vCPUs (AMD EPYC).", "r²SCAN+rVV10 relaxation of a slab in our DFT code, 3 runs (40 to 98 atoms): 58 to 280 s each on 16 vCPUs (AMD EPYC).", "r²SCAN+rVV10 single point of a slab in our DFT code, 3 runs (40 to 98 atoms): 32 to 117 s each on 16 vCPUs (AMD EPYC)."]}